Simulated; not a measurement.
{"material": "P-3m1 Er₂O₂Se(01-11) on F-43m BN(110)", "family": "junctions of semiconductors and insulators", "design": {"substrate": "BN F-43m", "film": "Er2O2Se", "fit": 1}, "method": "One abrupt interface between two stoichiometric slabs in vacuum, at 0 K, with the film strained to the substrate. Indices are on the axes of each space group's standard setting. Each crystal was relaxed beforehand in r²SCAN+rVV10 in VASP. The learned potential PET-MAD ranked its faces and endings, and with D3 chose the arrangement, and but for magnetic metals and some other magnets set the film's thinning and inner displacements and each slab's far face, which DFT holds as they are. r²SCAN+rVV10 in our DFT code (PAW, 480 eV, dipole correction) relaxed up to 6 Å on each side of the interface, and the same atoms of each slab alone, for up to three pairs of endings. The values are those of the pair with the highest work of separation less the cost of its two cuts, which is the potential's less what the bare slabs gain in DFT. Band edges are those of the unstrained bulk crystals in HSE06, plus any spin–orbit shift from r²SCAN in VASP, lined up by the atoms' potentials in each slab's middle, and followed to the interface along any field there.", "check_against_measurements": {"summary": "The valence offsets were compared with published measurements on 103 pairs, whatever face was measured, and the conduction offsets on 40, many of them derived from measured gaps. They were 0.91 and 0.93 eV off (root mean square). Half of the valence offsets were within 0.38 eV, but 19 missed by over 1 eV, and the worst by 3.9 eV. Sorted afterwards, those with a face that is said to be made neutral by a partly filled plane, or with a warning of a field, did no better than predicting no change, and those with a gap of over 6 eV were about 1.2 eV off. The work and the dipole are unchecked. About a fifth of the library was added after this comparison: most of its magnets, ordered alloys and semimetals, every crystal of over 24 atoms, and those with Pr, Nd or a noble gas.", "properties": {"valence offset": {"bar": "missed, with a mean error in a change of 0.92 eV, against a bar of 0.35 and 1.76 for predicting no change", "least_change_taken_as_resolved": "0.95 eV"}, "conduction offset": {"bar": "missed, with a mean error in a change of 0.70 eV, against a bar of 0.35 and 1.42 for predicting no change", "least_change_taken_as_resolved": "0.95 eV"}}}, "known_limit": "Where our DFT code holds a lanthanide's 4f shell in the core, it uses pslibrary's PAW files with an added f projector. That projector was set by agreement with VASP, so a repeat in VASP isn't wholly independent. Our DFT code often warns that a k-mesh, which is shifted off Γ, lacks the crystal's symmetry. For 107 bulk crystals with that warning, the HSE06 gaps were within 0.1 eV of VASP's. Its effect on the slabs is untested.", "warnings": ["The 4f electrons of Er are held in the core, as for a trivalent atom, by pslibrary's PAW files with an added f projector that was set by agreement with VASP.", "Nothing tests how far the two crystals would react in time, or whether this interface could be grown. Other faces, endings or oxygen contents can give very different values."], "substrate": {"formula": "BN", "space_group": "F-43m", "lattice_lengths_A": [3.611, 3.611, 3.611], "face": "(110)", "cells_in_the_ending": 1, "outer_planes_before_relaxing": "BN, BN at 1.3 Å, BN at 2.6 Å", "on_the_relaxed_bare_face": "each element's outermost atom lies at a depth of 0.0 Å for N and 0.2 Å for B", "hse06_gap_eV": 5.79, "r2scan_rvv10_gap_without_spin_orbit_coupling_eV": 4.96, "spin_orbit_coupling_included": false, "bare_ionisation_energy_eV": 7.95, "bare_electron_affinity_eV": 2.16}, "film": {"formula": "Er2O2Se", "space_group": "P-3m1", "lattice_lengths_A": [3.767, 3.767, 6.712], "face": "(01-11)", "cells_in_the_ending": 1, "outer_planes_before_relaxing": "O, Er₂Se at 0.9 Å, O at 1.7 Å, O at 2.9 Å", "on_the_relaxed_bare_face": "each element's outermost atom lies at a depth of 0.0 Å for O, 0.5 Å for Se and 0.6 Å for Er", "note": "The lattice lengths are the unstrained crystal's, and the bare levels the strained film's.", "hse06_gap_eV": 2.97, "r2scan_rvv10_gap_without_spin_orbit_coupling_eV": 2.5, "spin_orbit_coupling_included": true, "bare_ionisation_energy_eV": 5.37, "bare_electron_affinity_eV": 2.4}, "fit": "2 cells of Er₂O₂Se(01-11) on 6 of BN(110), with [2-1-10] along [001], in 55.3 Å² and 202 atoms; the film is strained by +2.6% and −4.2% in the plane and +1.0% along its normal", "values": {"valence_offset_eV": 1.52, "conduction_offset_eV": -1.29, "work_of_separation_J_per_m2": 0.95, "shortest_distance_across_A": 1.48, "interface_dipole_eV": -1.05, "alignment": "straddling (type I), with the lower conduction edge in Er₂O₂Se and the higher valence edge in Er₂O₂Se"}, "standard_errors": {}, "definitions": {"valence_offset_eV": "The film's valence edge less the substrate's.", "conduction_offset_eV": "The film's conduction edge less the substrate's.", "work_of_separation_J_per_m2": "The energy to part the interface into two relaxed slabs, with the film still strained.", "shortest_distance_across_A": "The shortest distance between an atom of the substrate and one of the film.", "interface_dipole_eV": "How far joining raises the film's levels against the substrate's, from where a common vacuum level puts them."}, "search": ["the learned potential PET-MAD, with D3's dispersion, relaxed 32 placings, and has a work of separation of 1.00 J/m² for this one", "BN ends, before relaxing and in one cell of its face, in BN, BN at 1.3 Å, BN at 2.6 Å", "Er₂O₂Se ends, before relaxing and in one cell of its face, in O, Er₂Se at 0.9 Å, O at 1.7 Å, O at 2.9 Å", "the potential has no spin, and was given Y in place of Er"], "other_endings": [], "bonding": "shortest distance across 1.48 Å (O–B, the film's atom first); contacts within 1.17 times their covalent radii and 0.7 Å of both atoms' shortest: O–B 3.6 per nm² at 1.48–1.52 Å, Er–N 7.2 per nm² at 2.36–2.77 Å, Er–B 5.4 per nm² at 2.94–3.17 Å", "structure": {"cell_A": [[0.0, 3.611, 0.0], [-15.318, 0.0, 0.0], [0.0, 0.0, 48.0]], "symbols": "B N B N B N B N B N B N B N B N B N B N B N B N B N B N B N B N B N B N B N B N B N B N B N B N B N B N B N B N B N B N B N B N B N B N B N B N B N B N B N B N B N B N B N B N B N B N B N B N B N B N B N B N B N B N B N B N B N B N B N B N B N B N B N B N B N B N O Er Se Er O O Er Se Er O O Er Se Er O O Er Se Er O O Er Se Er O O Er Se Er O O Er Se Er O O Er Se Er O O Er Se Er O O Er Se Er O O Er Se Er O O Er Se Er O O Er Se Er O O Er Se Er O", "substrate_atoms": 132, "positions_from_the_learned_potential_A": [[-12.77, 3.42, 7.2], [-11.49, 2.76, 6.98], [-11.49, 1.8, 8.2], [-12.77, 0.92, 8.22], [-12.76, 3.61, 9.54], [-11.49, 2.71, 9.53], [-11.49, 1.81, 10.8], [-12.77, 0.9, 10.8], [-12.77, 3.61, 12.07], [-11.49, 2.71, 12.07], [-11.49, 1.81, 13.35], [-12.77, 0.9, 13.35], [-12.77, 0.0, 14.63], [-11.49, 2.71, 14.63], [-11.49, 1.81, 15.9], [-12.77, 0.9, 15.9], [-12.77, 0.01, 17.15], [-11.49, 2.71, 17.16], [-11.49, 1.81, 18.45], [-12.77, 0.96, 18.46], [-12.75, 3.48, 19.47], [-11.49, 2.79, 19.64], [-10.21, 3.42, 7.2], [-8.94, 2.76, 6.98], [-8.94, 1.8, 8.2], [-10.21, 0.92, 8.22], [-10.21, 3.61, 9.54], [-8.94, 2.71, 9.53], [-8.94, 1.81, 10.8], [-10.21, 0.9, 10.8], [-10.21, 3.61, 12.07], [-8.94, 2.71, 12.07], [-8.94, 1.81, 13.35], [-10.21, 0.9, 13.35], [-10.21, 0.0, 14.63], [-8.94, 2.71, 14.63], [-8.94, 1.81, 15.9], [-10.21, 0.9, 15.9], [-10.21, 3.6, 17.14], [-8.93, 2.7, 17.18], [-8.92, 1.78, 18.49], [-10.21, 0.92, 18.44], [-10.22, 3.42, 19.42], [-8.99, 2.71, 19.74], [-7.66, 3.42, 7.2], [-6.38, 2.76, 6.98], [-6.38, 1.8, 8.2], [-7.66, 0.92, 8.22], [-7.66, 3.61, 9.54], [-6.38, 2.71, 9.53], [-6.38, 1.81, 10.8], [-7.66, 0.9, 10.8], [-7.66, 3.61, 12.07], [-6.38, 2.71, 12.07], [-6.38, 1.81, 13.35], [-7.66, 0.9, 13.35], [-7.66, 0.0, 14.63], [-6.38, 2.71, 14.63], [-6.38, 1.81, 15.9], [-7.66, 0.9, 15.9], [-7.66, 3.6, 17.2], [-6.38, 2.69, 17.18], [-6.39, 1.76, 18.48], [-7.66, 0.89, 18.52], [-7.65, 3.47, 19.83], [-6.34, 2.66, 19.72], [-5.11, 3.42, 7.2], [-3.83, 2.76, 6.98], [-3.83, 1.8, 8.2], [-5.11, 0.92, 8.22], [-5.11, 3.61, 9.54], [-3.83, 2.71, 9.53], [-3.83, 1.81, 10.8], [-5.11, 0.9, 10.8], [-5.11, 3.61, 12.07], [-3.83, 2.71, 12.07], [-3.83, 1.81, 13.35], [-5.11, 0.9, 13.35], [-5.11, 0.0, 14.63], [-3.83, 2.71, 14.63], [-3.83, 1.81, 15.9], [-5.11, 0.9, 15.9], [-5.11, 3.59, 17.14], [-3.83, 2.69, 17.15], [-3.83, 1.77, 18.43], [-5.1, 0.87, 18.46], [-5.09, 3.36, 19.48], [-3.81, 2.7, 19.65], [-2.55, 3.42, 7.2], [-1.28, 2.76, 6.98], [-1.28, 1.8, 8.2], [-2.55, 0.92, 8.22], [-2.55, 3.61, 9.54], [-1.28, 2.71, 9.53], [-1.28, 1.81, 10.8], [-2.55, 0.9, 10.8], [-2.55, 3.61, 12.07], [-1.28, 2.71, 12.07], [-1.28, 1.81, 13.35], [-2.55, 0.9, 13.35], [-2.55, 0.0, 14.63], [-1.28, 2.71, 14.63], [-1.28, 1.81, 15.9], [-2.55, 0.9, 15.9], [-2.55, 3.6, 17.14], [-1.27, 2.72, 17.19], [-1.27, 1.84, 18.49], [-2.55, 0.92, 18.45], [-2.57, 3.41, 19.44], [-1.32, 2.79, 19.79], [-0.0, 3.42, 7.2], [-14.04, 2.76, 6.98], [-14.04, 1.8, 8.2], [-0.0, 0.92, 8.22], [-15.32, 3.61, 9.54], [-14.04, 2.71, 9.53], [-14.04, 1.81, 10.8], [-15.32, 0.9, 10.8], [0.0, 3.61, 12.07], [-14.04, 2.71, 12.07], [-14.04, 1.81, 13.35], [-15.32, 0.9, 13.35], [-15.32, 0.0, 14.63], [-14.04, 2.71, 14.63], [-14.04, 1.81, 15.9], [0.0, 0.9, 15.9], [-15.32, 0.03, 17.19], [-14.05, 2.73, 17.18], [-14.06, 1.86, 18.5], [-0.01, 0.97, 18.49], [-0.0, 0.08, 19.79], [-14.02, 2.83, 19.72], [-7.39, 3.35, 41.02], [-8.44, 1.54, 40.36], [-10.84, 3.35, 40.48], [-5.42, 3.35, 40.01], [-6.42, 1.54, 39.22], [-8.96, 1.54, 38.16], [-10.0, 3.35, 37.37], [-4.61, 3.35, 37.2], [-6.91, 1.55, 37.06], [-7.96, 3.35, 36.31], [-10.43, 3.33, 35.09], [-11.46, 1.5, 34.31], [-6.09, 1.54, 34.2], [-8.36, 3.39, 34.09], [-9.4, 1.56, 33.32], [-11.89, 1.52, 32.12], [-5.27, 1.5, 31.35], [-7.55, 3.35, 31.24], [-9.83, 1.58, 31.12], [-10.87, 3.37, 30.35], [-5.7, 1.52, 29.16], [-6.73, 3.31, 28.38], [-9.01, 1.54, 28.27], [-11.29, 3.39, 28.16], [-4.67, 3.37, 27.39], [-7.17, 3.43, 26.18], [-8.19, 1.62, 25.38], [-10.47, 3.35, 25.21], [-5.1, 3.45, 25.16], [-6.16, 1.67, 24.36], [-8.61, 1.73, 23.12], [-9.63, 3.45, 22.29], [-11.99, 1.25, 22.27], [-6.51, 1.95, 22.12], [-7.63, 0.31, 21.23], [-15.05, 1.54, 41.02], [-0.78, 3.35, 40.36], [-3.18, 1.54, 40.48], [-13.08, 1.54, 40.01], [-14.08, 3.35, 39.22], [-1.3, 3.35, 38.16], [-2.34, 1.54, 37.37], [-12.27, 1.54, 37.2], [-14.57, 3.35, 37.06], [-0.3, 1.55, 36.31], [-2.77, 1.52, 35.09], [-3.81, 3.31, 34.31], [-13.75, 3.35, 34.2], [-0.71, 1.58, 34.09], [-1.74, 3.37, 33.32], [-4.23, 3.33, 32.12], [-12.93, 3.31, 31.35], [-15.21, 1.54, 31.24], [-2.17, 3.39, 31.12], [-3.21, 1.56, 30.35], [-13.36, 3.33, 29.16], [-14.39, 1.5, 28.38], [-1.35, 3.35, 28.27], [-3.63, 1.58, 28.16], [-12.33, 1.56, 27.39], [-14.83, 1.45, 26.16], [-0.56, 3.26, 25.35], [-2.81, 1.54, 25.21], [-12.78, 1.44, 25.15], [-13.82, 3.22, 24.35], [-0.95, 3.1, 23.05], [-1.94, 1.45, 22.09], [-4.32, 0.05, 22.35], [-14.18, 2.89, 22.13], [-15.28, 0.87, 21.07]], "relaxed_positions_A": [[-12.77, 3.42, 7.2], [-11.49, 2.76, 6.98], [-11.49, 1.8, 8.2], [-12.77, 0.92, 8.22], [-12.76, 3.61, 9.54], [-11.49, 2.71, 9.53], [-11.49, 1.81, 10.8], [-12.77, 0.9, 10.8], [-12.77, 3.61, 12.07], [-11.49, 2.71, 12.07], [-11.49, 1.81, 13.35], [-12.77, 0.9, 13.35], [-12.77, 0.0, 14.63], [-11.49, 2.71, 14.63], [-11.49, 1.81, 15.9], [-12.77, 0.9, 15.9], [-12.77, 0.0, 17.16], [-11.49, 2.71, 17.15], [-11.49, 1.81, 18.46], [-12.77, 0.96, 18.46], [-12.74, 3.49, 19.49], [-11.48, 2.79, 19.64], [-10.21, 3.42, 7.2], [-8.94, 2.76, 6.98], [-8.94, 1.8, 8.2], [-10.21, 0.92, 8.22], [-10.21, 3.61, 9.54], [-8.94, 2.71, 9.53], [-8.94, 1.81, 10.8], [-10.21, 0.9, 10.8], [-10.21, 3.61, 12.07], [-8.94, 2.71, 12.07], [-8.94, 1.81, 13.35], [-10.21, 0.9, 13.35], [-10.21, 0.0, 14.63], [-8.94, 2.71, 14.63], [-8.94, 1.81, 15.9], [-10.21, 0.9, 15.9], [-10.2, 3.59, 17.14], [-8.93, 2.7, 17.18], [-8.93, 1.77, 18.51], [-10.21, 0.91, 18.44], [-10.22, 3.42, 19.43], [-9.0, 2.71, 19.76], [-7.66, 3.42, 7.2], [-6.38, 2.76, 6.98], [-6.38, 1.8, 8.2], [-7.66, 0.92, 8.22], [-7.66, 3.61, 9.54], [-6.38, 2.71, 9.53], [-6.38, 1.81, 10.8], [-7.66, 0.9, 10.8], [-7.66, 3.61, 12.07], [-6.38, 2.71, 12.07], [-6.38, 1.81, 13.35], [-7.66, 0.9, 13.35], [-7.66, 0.0, 14.63], [-6.38, 2.71, 14.63], [-6.38, 1.81, 15.9], [-7.66, 0.9, 15.9], [-7.66, 3.6, 17.21], [-6.39, 2.68, 17.18], [-6.38, 1.75, 18.5], [-7.66, 0.89, 18.53], [-7.65, 3.47, 19.83], [-6.34, 2.65, 19.73], [-5.11, 3.42, 7.2], [-3.83, 2.76, 6.98], [-3.83, 1.8, 8.2], [-5.11, 0.92, 8.22], [-5.11, 3.61, 9.54], [-3.83, 2.71, 9.53], [-3.83, 1.81, 10.8], [-5.11, 0.9, 10.8], [-5.11, 3.61, 12.07], [-3.83, 2.71, 12.07], [-3.83, 1.81, 13.35], [-5.11, 0.9, 13.35], [-5.11, 0.0, 14.63], [-3.83, 2.71, 14.63], [-3.83, 1.81, 15.9], [-5.11, 0.9, 15.9], [-5.11, 3.58, 17.16], [-3.83, 2.69, 17.15], [-3.83, 1.76, 18.45], [-5.1, 0.86, 18.46], [-5.08, 3.38, 19.52], [-3.8, 2.69, 19.64], [-2.55, 3.42, 7.2], [-1.28, 2.76, 6.98], [-1.28, 1.8, 8.2], [-2.55, 0.92, 8.22], [-2.55, 3.61, 9.54], [-1.28, 2.71, 9.53], [-1.28, 1.81, 10.8], [-2.55, 0.9, 10.8], [-2.55, 3.61, 12.07], [-1.28, 2.71, 12.07], [-1.28, 1.81, 13.35], [-2.55, 0.9, 13.35], [-2.55, 0.0, 14.63], [-1.28, 2.71, 14.63], [-1.28, 1.81, 15.9], [-2.55, 0.9, 15.9], [-2.55, 3.6, 17.15], [-1.27, 2.72, 17.19], [-1.27, 1.83, 18.51], [-2.54, 0.91, 18.45], [-2.57, 3.41, 19.45], [-1.32, 2.8, 19.81], [-0.0, 3.42, 7.2], [-14.04, 2.76, 6.98], [-14.04, 1.8, 8.2], [-0.0, 0.92, 8.22], [-15.32, 3.61, 9.54], [-14.04, 2.71, 9.53], [-14.04, 1.81, 10.8], [-15.32, 0.9, 10.8], [0.0, 3.61, 12.07], [-14.04, 2.71, 12.07], [-14.04, 1.81, 13.35], [-15.32, 0.9, 13.35], [-15.32, 0.0, 14.63], [-14.04, 2.71, 14.63], [-14.04, 1.81, 15.9], [0.0, 0.9, 15.9], [-15.32, 0.02, 17.2], [-14.05, 2.73, 17.19], [-14.06, 1.85, 18.51], [-0.01, 0.96, 18.51], [0.0, 0.08, 19.8], [-14.01, 2.83, 19.73], [-7.39, 3.33, 40.86], [-8.43, 1.52, 40.2], [-10.83, 3.33, 40.31], [-5.42, 3.33, 39.85], [-6.41, 1.52, 39.06], [-8.95, 1.52, 38.0], [-9.99, 3.32, 37.21], [-4.6, 3.32, 37.03], [-6.91, 1.53, 36.9], [-7.95, 3.33, 36.15], [-10.42, 3.3, 34.92], [-11.46, 1.48, 34.15], [-6.08, 1.52, 34.04], [-8.36, 3.37, 33.92], [-9.4, 1.54, 33.15], [-11.89, 1.5, 31.96], [-5.26, 1.48, 31.19], [-7.54, 3.33, 31.07], [-9.82, 1.56, 30.96], [-10.86, 3.35, 30.19], [-5.69, 1.5, 28.99], [-6.73, 3.29, 28.22], [-9.01, 1.52, 28.11], [-11.29, 3.37, 27.99], [-4.66, 3.35, 27.22], [-7.17, 3.42, 26.06], [-8.18, 1.62, 25.3], [-10.46, 3.33, 25.12], [-5.12, 3.45, 25.04], [-6.16, 1.67, 24.3], [-8.61, 1.74, 23.09], [-9.6, 3.47, 22.3], [-12.01, 1.18, 22.2], [-6.54, 1.95, 22.08], [-7.62, 0.29, 21.25], [-15.05, 1.52, 40.86], [-0.77, 3.33, 40.2], [-3.17, 1.52, 40.31], [-13.08, 1.52, 39.85], [-14.07, 3.33, 39.06], [-1.29, 3.33, 38.0], [-2.33, 1.52, 37.21], [-12.26, 1.52, 37.03], [-14.56, 3.33, 36.9], [-0.29, 1.53, 36.15], [-2.76, 1.5, 34.92], [-3.8, 3.29, 34.15], [-13.74, 3.33, 34.04], [-0.7, 1.56, 33.92], [-1.74, 3.35, 33.15], [-4.23, 3.3, 31.96], [-12.92, 3.29, 31.19], [-15.2, 1.52, 31.07], [-2.16, 3.37, 30.96], [-3.2, 1.54, 30.19], [-13.35, 3.3, 28.99], [-14.39, 1.48, 28.22], [-1.35, 3.33, 28.11], [-3.63, 1.56, 27.99], [-12.32, 1.54, 27.22], [-14.83, 1.41, 26.04], [-0.54, 3.22, 25.26], [-2.8, 1.52, 25.09], [-12.79, 1.4, 25.03], [-13.82, 3.18, 24.28], [-0.94, 3.05, 23.02], [-1.91, 1.38, 22.12], [-4.36, 0.08, 22.26], [-14.2, 2.81, 22.08], [-15.26, 0.87, 21.1]], "largest_force_eV_per_A": 0.232}, "run_times": ["structure search with the learned potential PET-MAD and D3 (202 atoms): 806 s on 16 vCPUs (AMD EPYC).", "r²SCAN+rVV10 potentials and edges of a bulk crystal in our DFT code, 2 runs (2 to 5 atoms): 4 to 5 s each on 16 vCPUs (AMD EPYC).", "HSE06 band edges of a bulk crystal in our DFT code (2 atoms): 6 s on 16 vCPUs (AMD EPYC).", "HSE06 band edges of a bulk crystal in our DFT code (5 atoms): 28 s on 16 vCPUs (AMD EPYC).", "r²SCAN+rVV10 relaxation of a slab in our DFT code, 3 runs (70 to 202 atoms): 324 to 1,688 s each on 16 vCPUs (AMD EPYC, Intel Xeon).", "r²SCAN+rVV10 single point of a slab in our DFT code, 3 runs (70 to 202 atoms): 46 to 156 s each on 16 vCPUs (AMD EPYC)."]}